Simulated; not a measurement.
{"property": "local vibrational modes of a defect", "host": "wurtzite GaN", "formula": "GaN", "defect": "Al on a site of Ga paired with a vacancy of Ga", "symbol": "Al_Ga–v_Ga", "charge": "-1", "space_group_of_the_host": "P6_3mc", "series": ["Local modes of Al on a site of Ga paired with another defect, in wurtzite GaN", "Local modes of Al_Ga–v_Ga in wurtzite GaN, by charge", "Local modes of Al_Ga–v_Ga(-1) across hosts"], "method": "Every value is calculated by DFT, and not measured, in the plane-wave PAW program VASP 6.6.1, and is in the meta-GGA r²SCAN unless it's under another method's name. The cell has 72 sites, on the lattice of r²SCAN in our DFT code, with one mean-value k-point, a cutoff of 500 eV and the PAW files Al, Ga_d_GW and N_GW_new. Its charge has a uniform background, and its forces no correction for that. Each run began with a rough one in PBEsol, from neutral atoms, whose mismatch in charge can set off a BRMIX warning there. The form and spin that it starts from were the lowest at this charge in HSE06, in a search of many sites, shapes and spins in our DFT code, on an earlier build, in which this charge is stable for some Fermi levels. That leaves out states whose carrier spreads into the host's bands. Such a search misses a lower form in about 4% of cases. r²SCAN relaxed that start, and moved the light atom (Al#1) by ±0.02 Å along three axes. The other force constants began as the perfect supercell's in r²SCAN, with guessed springs for new bonds. Those that a local mode needs were then calculated, by further moves along it, until at least 95% of it lay along calculated moves. That analysis is by our own code. To compare methods, the screened hybrid HSE06 and the GGAs PBEsol and RPBE were each set to relax the defect in that cell, and to move it there along the highest of those modes, up to three (only the highest of a degenerate set), allowing for a small change in their shape. All keep that one lattice. Each method's own would change its values. There is no dispersion term, spin–orbit coupling, temperature or zero-point expansion of the lattice.", "lab_check": "For modes of heavier atoms, r²SCAN passed a check against 45 measured lines in semiconductors, with none in an oxide. It found no mode for one. Its harmonic values of the rest were 2.0% off on average and 9% at worst, and its changes between defects in one host were 8% off, with the right sign in 269 of the 270 that were over 3%. HSE06 was about 2% off, and PBEsol and RPBE 3 to 4% too low. Over both H and heavier atoms, 45 isotope shifts were 4.6% off. Most of the measured lines were read in abstracts, reviews and tables, and no mode in a gap of the host's bands was among them.", "known_error": "In 95 defects in oxides, nitrides and other crystals with wide gaps, a cell of about twice this size changed local modes by 0.5% on average and 2.6% at most, but for one that relaxed otherwise. A 2×2×2 k-mesh changed those of about 120 defects by 0.2% on average and 3% at most. Harder PAW files at 950 eV changed 115 defects' modes by 0.5% on average and 7% at most. Moving every atom changed three defects' by at most 0.2%. A mode near a band's edge can count as local in one cell and not in another, and one can be missed if it's weakly localised, above all in a gap, or if it lies mostly on a displaced neighbour. Under 1,000 cm⁻¹ HSE06's values, which come from its forces, are now and then rough. ", "definitions": "A local mode here lies outside the perfect crystal's phonon bands (over 1% above their top, or in a gap and 2.5% clear of them), and has at least 30% of its kinetic energy on the light atoms and their neighbours. The defect's other atoms may have modes of their own, which are given apart, and only where they were calculated and lie over 2% above the bands. The point group is that of the atoms within about 3 Å of the defect, to 0.05 Å. Modes that it makes degenerate are given as one, at their mean, since the cell's shape and its k-points can split them, and can lower the point group too. Wavenumbers are harmonic unless they're called anharmonic, and are for each element's commonest isotope. Whether a mode shows in infrared absorption or Raman scattering isn't calculated. A light atom's force constants and own wavenumbers are with every other atom held, along its three principal axes, and aren't lines of a spectrum. Its quartiles are those of the wavenumbers among which its kinetic energy along that axis is shared once all atoms move. Inside the host's bands these are rough, since they rest mostly on the perfect crystal's force constants, and are no sharp lines. A small v is a vacancy.", "notes": ["PBEsol has no values, as its electrons didn't keep one state with a gap."], "structure_in_r²SCAN": {"shape": "One Al lies on a 4-fold site of Ga, with 4 N at 1.81 to 1.91 Å. A 4-fold site of Ga is empty, 3.18 Å from the Al.", "point_group": "C1", "atoms_Å": {"Al#1": "0.000 0.000 0.000", "N#2": "1.517 -0.760 -0.633", "N#3": "-1.571 -0.877 -0.613", "N#4": "-0.030 0.015 1.909", "N#5": "-0.037 1.812 -0.603", "Ga#6": "-1.590 -0.909 -2.576", "N#7": "1.574 -2.761 2.181", "N#8": "3.264 -3.753 -0.646", "Ga#9": "3.126 -0.045 -0.003", "Ga#10": "3.174 -5.501 0.006", "Ga#11": "1.574 -0.928 -2.503", "N#12": "-0.183 -3.770 -0.692"}, "largest_force_left_eV/Å": 0.007}, "electrons_in_r²SCAN": {"net_spin_μB": 2, "moments_in_the_atoms'_spheres_μB": {"N#2": 0.09, "N#7": 0.55, "N#8": 0.14, "N#12": 0.53}, "least_gap_within_one_spin_at_the_k_point_eV": 0.35, "energies_of_other_net_spins_above_it_unrelaxed_eV": {"0 μB, with every electron paired (opposed spins weren't tried, and may lie lower)": 0.77, "4 μB": 2.98}}, "top_of_the_host's_phonon_bands_in_r²SCAN": "742 cm⁻¹, from the force constants of a perfect cell of 156 sites. Those lack the long-range field of the longest longitudinal optical waves, which may lie higher, or in a gap. Without that field a gap among the optical bands can also close, and a mode in it then isn't listed.", "local_modes": [{"r²SCAN_wavenumber_cm⁻¹": 829, "degeneracy": 1, "lies": "12% above the host's phonon bands", "motion": "It mainly stretches N#2–Al#1.", "shares_of_its_kinetic_energy": {"N#2": 0.74, "Al#1": 0.18}, "moves_for_a_longest_of_1": {"Al#1": "-0.31 0.14 0.12", "N#2": "0.90 -0.22 -0.37", "N#8": "0.02 0.09 -0.04"}, "changes_of_bonds_with_those_moves": {"Al#1–N#2": 1.34, "Al#1–N#3": -0.13}, "isotopes_in_r²SCAN": [{"change": "¹⁵N in place of ¹⁴N at N#2", "wavenumber_cm⁻¹": 808, "shift_cm⁻¹": -20.5}], "by_method_cm⁻¹": {"r²SCAN": 829, "HSE06": 836, "RPBE": 799}, "methods'_range_as_%_of_their_mean": 4.5}, {"r²SCAN_wavenumber_cm⁻¹": 451, "degeneracy": 1, "lies": "in the gap between the host's phonon bands, from 342 to 538 cm⁻¹", "shares_of_its_kinetic_energy": {"N#2": 0.4, "Al#1": 0.23, "Ga#11": 0.08, "Ga#9": 0.08, "N#8": 0.05}, "moves_for_a_longest_of_1": {"Al#1": "-0.38 0.39 0.07", "N#2": "-0.31 -0.81 0.50", "N#3": "-0.17 0.07 -0.01", "N#4": "-0.10 0.12 0.10", "N#5": "0.04 0.16 -0.08", "N#7": "-0.02 0.03 -0.08", "N#8": "-0.30 0.17 0.13", "Ga#9": "0.17 0.10 0.03", "Ga#10": "0.00 -0.06 0.02", "Ga#11": "0.03 0.03 -0.20", "N#12": "0.05 0.05 0.00"}, "changes_of_bonds_with_those_moves": {"Al#1–N#2": 0.41, "Al#1–N#5": -0.18}, "direction_of_Al#1's_move": "83° from the c axis", "isotopes_in_r²SCAN": [{"change": "¹⁵N in place of ¹⁴N at N#2", "wavenumber_cm⁻¹": 445, "shift_cm⁻¹": -5.9}], "by_method_cm⁻¹": {"r²SCAN": 451, "HSE06": 458, "RPBE": 437}, "methods'_range_as_%_of_their_mean": 4.6}, {"r²SCAN_wavenumber_cm⁻¹": 400, "degeneracy": 1, "lies": "in the gap between the host's phonon bands, from 342 to 538 cm⁻¹", "shares_of_its_kinetic_energy": {"N#8": 0.31, "Al#1": 0.23, "Ga#10": 0.06, "N#3": 0.03, "N#2": 0.02, "N#5": 0.02, "N#7": 0.02}, "moves_for_a_longest_of_1": {"Al#1": "-0.26 -0.56 0.00", "N#2": "0.00 0.25 -0.12", "N#3": "-0.21 -0.17 -0.08", "N#4": "-0.08 -0.08 0.02", "N#5": "-0.07 -0.23 0.09", "Ga#6": "0.00 0.01 0.07", "N#7": "0.01 -0.02 -0.26", "N#8": "-0.82 0.44 0.36", "Ga#10": "0.04 -0.19 0.04", "N#12": "0.06 0.05 0.04"}, "changes_of_bonds_with_those_moves": {"Al#1–N#3": -0.19, "Al#1–N#5": 0.28}, "direction_of_Al#1's_move": "90° from the c axis", "isotopes_in_r²SCAN": [{"change": "¹⁵N in place of ¹⁴N at N#8", "wavenumber_cm⁻¹": 397, "shift_cm⁻¹": -2.7}], "by_method_cm⁻¹": {"r²SCAN": 400, "HSE06": 406, "RPBE": 388}, "methods'_range_as_%_of_their_mean": 4.6}, {"r²SCAN_wavenumber_cm⁻¹": 395, "degeneracy": 1, "lies": "in the gap between the host's phonon bands, from 342 to 538 cm⁻¹", "shares_of_its_kinetic_energy": {"Al#1": 0.43, "N#8": 0.07, "Ga#6": 0.07, "N#3": 0.06, "N#4": 0.04, "N#12": 0.02}, "moves_for_a_longest_of_1": {"Al#1": "0.62 0.25 0.75", "N#2": "0.11 0.11 -0.03", "N#3": "0.38 0.23 0.28", "N#4": "0.06 0.03 0.44", "N#5": "0.08 0.06 0.13", "Ga#6": "-0.09 -0.05 -0.22", "N#7": "0.00 0.02 -0.12", "N#8": "-0.48 0.26 0.19", "Ga#9": "-0.11 -0.03 0.01", "Ga#10": "0.02 -0.08 0.04", "Ga#11": "0.04 -0.04 -0.04", "N#12": "0.29 0.09 0.08"}, "changes_of_bonds_with_those_moves": {"Al#1–N#3": 0.36, "Al#1–N#4": -0.3}, "direction_of_Al#1's_move": "42° from the c axis"}, {"r²SCAN_wavenumber_cm⁻¹": 389, "degeneracy": 1, "lies": "in the gap between the host's phonon bands, from 342 to 538 cm⁻¹", "shares_of_its_kinetic_energy": {"Al#1": 0.34, "N#7": 0.11, "N#12": 0.07, "N#8": 0.06, "N#4": 0.03, "Ga#11": 0.03, "N#5": 0.03}, "moves_for_a_longest_of_1": {"Al#1": "0.45 0.38 -0.81", "N#2": "0.26 -0.07 -0.17", "N#3": "0.11 0.12 -0.09", "N#4": "0.03 0.09 -0.40", "N#5": "0.06 0.33 -0.22", "N#7": "0.02 -0.08 -0.80", "N#8": "-0.50 0.27 0.21", "Ga#9": "-0.10 -0.02 -0.02", "Ga#10": "0.03 -0.06 -0.02", "Ga#11": "-0.08 0.06 0.16", "N#12": "0.52 0.26 0.23"}, "changes_of_bonds_with_those_moves": {"Al#1–N#2": -0.19, "Al#1–N#3": 0.17, "Al#1–N#4": 0.41, "Al#1–N#5": -0.23}, "direction_of_Al#1's_move": "36° from the c axis"}], "light_atoms_in_r²SCAN": [{"atom": "Al#1", "neighbours_Å": {"N#2": 1.811, "N#3": 1.901, "N#4": 1.909, "N#5": 1.91}, "principal_axes": [{"axis": "-0.90 0.30 0.33", "force_constant_eV/Å²": 25.5, "own_wavenumber_cm⁻¹": 507, "quartiles_cm⁻¹": [290, 390, 650]}, {"axis": "0.44 0.54 0.71", "force_constant_eV/Å²": 20.3, "own_wavenumber_cm⁻¹": 452, "quartiles_cm⁻¹": [390, 390, 570]}, {"axis": "-0.04 -0.78 0.62", "force_constant_eV/Å²": 18.8, "own_wavenumber_cm⁻¹": 435, "quartiles_cm⁻¹": [310, 390, 450]}]}], "bonds_by_method_Å": {"Al#1–N#2": {"r²SCAN": 1.811, "HSE06": 1.808, "RPBE": 1.822}}, "host_crystal": {"primitive_cell_Å": ["3.1839 0.0000 0.0000", "-1.5920 2.7574 0.0000", "0.0000 0.0000 5.1846"], "supercell_matrices": {"72 sites": [[-2, 1, 1], [2, -1, 1], [3, 3, 1]]}}, "run_times": ["r²SCAN relaxation, force constants and local modes, in VASP, in the small cell (71 atoms): 4,290 s on 16 vCPUs (AMD EPYC).", "HSE06 relaxation and displacements, in VASP, in the small cell (71 atoms): 6,222 s on 32 vCPUs (AMD EPYC).", "PBEsol relaxation and displacements, in VASP, in the small cell (71 atoms): 1,413 s on 16 vCPUs (AMD EPYC).", "RPBE relaxation and displacements, in VASP, in the small cell (71 atoms): 1,958 s on 16 vCPUs (AMD EPYC).", "r²SCAN single point at another spin, in VASP, in the small cell, 2 runs (71 atoms): 211 to 308 s each on 16 vCPUs (AMD EPYC, Intel Xeon)."]}